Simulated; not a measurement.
{"series": "The cleavage of rock-salt MgO", "what_changes": "the plane", "about": "These values are gathered from the members' own records, and the series may have further members that aren't given here. A pair of members is compared in the methods that have both. The methods disagree on it if two put it in opposite orders, each by more than any stated margin, and it's otherwise too close to tell if one is within that margin. Signs are counted likewise. A percentage is null where the mean size is within the margin. Agreement between methods doesn't show that they're right.", "quantities": [{"quantity": "the lowest relaxed work of separation, in J/m²", "methods_and_checks": ["The work of separation is the energy to part the crystal at a cut, per unit area, and so is the sum of the two new faces' energies. The rigid one moves the two sides apart with no atom relaxed, and the traction is its slope with the opening. r²SCAN relaxed a member in VASP 6.6.1 (a patched build), and any other functional is a single point on its structures, strained to its own lattice but for HSE06 and r²SCAN+rVV10. On the cases calculated so far, the main method missed its check against published measurements, most of them taken from abstracts or at second hand: Griffith's toughness was off by 31% (0.18 MPa√m) at the median of 37 measured planes of brittle crystals, and too low in 25, and the order was right in 92% of the pairs whose measurements differ by over 30%. The plane of lowest toughness was one that is seen to cleave most readily in 36 of 47 crystals."], "members": [{"member": "(1 1 1)", "note": "The narrow slab's relaxation reaches its held middle, whose bonds changed by up to 1.1% and whose forces reach 0.8 eV/Å. So a thicker slab may give a lower work. The narrow slab relaxed without the dipole correction, though its faces' levels differ by 1.9 eV. With it its ions would move a little, and those levels with them. The cut's two faces differ, and charge or a field can pass between them through so thin a slab. The work may then depend on its thickness. The rigid cut has no gap, as is usual for a polar cut, whose work may be much lower with a stepped cut in a larger cell than was searched.", "r2SCAN": 5.17, "PBEsol": 4.83, "r2SCAN+rVV10": 5.59, "HSE06": 4.85}, {"member": "(1 0 0)", "r2SCAN": 2.21, "PBEsol": 2.05, "r2SCAN+rVV10": 2.58, "HSE06": 1.974}, {"member": "(1 1 0)", "r2SCAN": 3.72, "PBEsol": 3.48, "r2SCAN+rVV10": 4.12, "HSE06": 3.43}, {"member": "(3 1 1)", "note": "The narrow slab's relaxation reaches its held middle, whose bonds changed by up to 2.2% and whose forces reach 0.9 eV/Å. So a thicker slab may give a lower work. The narrow slab relaxed without the dipole correction, though its faces' levels differ by 1.7 eV. With it its ions would move a little, and those levels with them. The cut's two faces differ, and charge or a field can pass between them through so thin a slab. The work may then depend on its thickness. The rigid cut has no gap, as is usual for a polar cut, whose work may be much lower with a stepped cut in a larger cell than was searched. HSE06 ended with another total moment than r²SCAN's, so its value may be another state's.", "r2SCAN": 4.62, "PBEsol": 4.33, "r2SCAN+rVV10": 5.01, "HSE06": 4.45}, {"member": "(2 1 0)", "r2SCAN": 3.25, "PBEsol": 3.03, "r2SCAN+rVV10": 3.66, "HSE06": 2.96}, {"member": "(2 1 1)", "note": "Even in the plane's own cell, the clean faces are a reconstruction that the search found, and which may need heat to form. Relaxed as they were cut, their work without spin is 0.84 J/m², or 13%, higher.", "r2SCAN": 4.6, "PBEsol": 4.29, "r2SCAN+rVV10": 5.02, "HSE06": 4.29}], "agreement": {"margin": 0.03, "all methods": {"on_each_member's_sign": {"agree": 6, "disagree": 0}, "on_each_pair's_order": {"agree": 14, "disagree": 0, "too_close_to_tell": 1}}, "PBEsol against r2SCAN": {"on_each_member's_sign": {"agree": 6, "disagree": 0}, "on_each_pair's_order": {"agree": 14, "disagree": 0, "too_close_to_tell": 1}, "mean_difference": -0.26, "mean_absolute_difference_as_percent_of_the_mean_size": 6.6, "mean_absolute_difference_in_changes_between_members_as_percent_of_their_mean_size": 6.2}, "r2SCAN+rVV10 against r2SCAN": {"on_each_member's_sign": {"agree": 6, "disagree": 0}, "on_each_pair's_order": {"agree": 14, "disagree": 0, "too_close_to_tell": 1}, "mean_difference": 0.402, "mean_absolute_difference_as_percent_of_the_mean_size": 10.2, "mean_absolute_difference_in_changes_between_members_as_percent_of_their_mean_size": 1.8}, "HSE06 against r2SCAN": {"on_each_member's_sign": {"agree": 6, "disagree": 0}, "on_each_pair's_order": {"agree": 14, "disagree": 0, "too_close_to_tell": 1}, "mean_difference": -0.269, "mean_absolute_difference_as_percent_of_the_mean_size": 6.9, "mean_absolute_difference_in_changes_between_members_as_percent_of_their_mean_size": 4.9}}}, {"quantity": "the rigid work of separation, in J/m²", "methods_and_checks": ["The work of separation is the energy to part the crystal at a cut, per unit area, and so is the sum of the two new faces' energies. The rigid one moves the two sides apart with no atom relaxed, and the traction is its slope with the opening. r²SCAN relaxed a member in VASP 6.6.1 (a patched build), and any other functional is a single point on its structures, strained to its own lattice but for HSE06 and r²SCAN+rVV10. On the cases calculated so far, the main method missed its check against published measurements, most of them taken from abstracts or at second hand: Griffith's toughness was off by 31% (0.18 MPa√m) at the median of 37 measured planes of brittle crystals, and too low in 25, and the order was right in 92% of the pairs whose measurements differ by over 30%. The plane of lowest toughness was one that is seen to cleave most readily in 36 of 47 crystals."], "members": [{"member": "(1 1 1)", "note": "The narrow slab's relaxation reaches its held middle, whose bonds changed by up to 1.1% and whose forces reach 0.8 eV/Å. So a thicker slab may give a lower work. The narrow slab relaxed without the dipole correction, though its faces' levels differ by 1.9 eV. With it its ions would move a little, and those levels with them. The cut's two faces differ, and charge or a field can pass between them through so thin a slab. The work may then depend on its thickness. The rigid cut has no gap, as is usual for a polar cut, whose work may be much lower with a stepped cut in a larger cell than was searched.", "r2SCAN": 12.51, "PBEsol": 11.74, "r2SCAN+rVV10": 12.83}, {"member": "(1 0 0)", "r2SCAN": 2.25, "PBEsol": 2.09, "r2SCAN+rVV10": 2.62}, {"member": "(1 1 0)", "r2SCAN": 5.39, "PBEsol": 5.03, "r2SCAN+rVV10": 5.75}, {"member": "(3 1 1)", "note": "The narrow slab's relaxation reaches its held middle, whose bonds changed by up to 2.2% and whose forces reach 0.9 eV/Å. So a thicker slab may give a lower work. The narrow slab relaxed without the dipole correction, though its faces' levels differ by 1.7 eV. With it its ions would move a little, and those levels with them. The cut's two faces differ, and charge or a field can pass between them through so thin a slab. The work may then depend on its thickness. The rigid cut has no gap, as is usual for a polar cut, whose work may be much lower with a stepped cut in a larger cell than was searched. HSE06 ended with another total moment than r²SCAN's, so its value may be another state's.", "r2SCAN": 8.1, "PBEsol": 7.53, "r2SCAN+rVV10": 8.33}, {"member": "(2 1 0)", "r2SCAN": 4.3, "PBEsol": 4.01, "r2SCAN+rVV10": 4.67}, {"member": "(2 1 1)", "note": "Even in the plane's own cell, the clean faces are a reconstruction that the search found, and which may need heat to form. Relaxed as they were cut, their work without spin is 0.84 J/m², or 13%, higher.", "r2SCAN": 8.76, "PBEsol": 8.2, "r2SCAN+rVV10": 9.11}], "agreement": {"margin": 0.03, "all methods": {"on_each_member's_sign": {"agree": 6, "disagree": 0}, "on_each_pair's_order": {"agree": 15, "disagree": 0}}, "PBEsol against r2SCAN": {"on_each_member's_sign": {"agree": 6, "disagree": 0}, "on_each_pair's_order": {"agree": 15, "disagree": 0}, "mean_difference": -0.452, "mean_absolute_difference_as_percent_of_the_mean_size": 6.6, "mean_absolute_difference_in_changes_between_members_as_percent_of_their_mean_size": 6.1}, "r2SCAN+rVV10 against r2SCAN": {"on_each_member's_sign": {"agree": 6, "disagree": 0}, "on_each_pair's_order": {"agree": 15, "disagree": 0}, "mean_difference": 0.333, "mean_absolute_difference_as_percent_of_the_mean_size": 4.8, "mean_absolute_difference_in_changes_between_members_as_percent_of_their_mean_size": 1.3}}}, {"quantity": "the peak of the rigid traction, in GPa", "methods_and_checks": ["The work of separation is the energy to part the crystal at a cut, per unit area, and so is the sum of the two new faces' energies. The rigid one moves the two sides apart with no atom relaxed, and the traction is its slope with the opening. r²SCAN relaxed a member in VASP 6.6.1 (a patched build), and any other functional is a single point on its structures, strained to its own lattice but for HSE06 and r²SCAN+rVV10. On the cases calculated so far, the main method missed its check against published measurements, most of them taken from abstracts or at second hand: Griffith's toughness was off by 31% (0.18 MPa√m) at the median of 37 measured planes of brittle crystals, and too low in 25, and the order was right in 92% of the pairs whose measurements differ by over 30%. The plane of lowest toughness was one that is seen to cleave most readily in 36 of 47 crystals."], "members": [{"member": "(1 1 1)", "note": "The narrow slab's relaxation reaches its held middle, whose bonds changed by up to 1.1% and whose forces reach 0.8 eV/Å. So a thicker slab may give a lower work. The narrow slab relaxed without the dipole correction, though its faces' levels differ by 1.9 eV. With it its ions would move a little, and those levels with them. The cut's two faces differ, and charge or a field can pass between them through so thin a slab. The work may then depend on its thickness. The rigid cut has no gap, as is usual for a polar cut, whose work may be much lower with a stepped cut in a larger cell than was searched.", "r2SCAN": 87.2, "PBEsol": 80.0, "r2SCAN+rVV10": 87.8}, {"member": "(1 0 0)", "r2SCAN": 19.9, "PBEsol": 18.7, "r2SCAN+rVV10": 21.0}, {"member": "(1 1 0)", "r2SCAN": 36.3, "PBEsol": 33.8, "r2SCAN+rVV10": 37.3}, {"member": "(3 1 1)", "note": "The narrow slab's relaxation reaches its held middle, whose bonds changed by up to 2.2% and whose forces reach 0.9 eV/Å. So a thicker slab may give a lower work. The narrow slab relaxed without the dipole correction, though its faces' levels differ by 1.7 eV. With it its ions would move a little, and those levels with them. The cut's two faces differ, and charge or a field can pass between them through so thin a slab. The work may then depend on its thickness. The rigid cut has no gap, as is usual for a polar cut, whose work may be much lower with a stepped cut in a larger cell than was searched. HSE06 ended with another total moment than r²SCAN's, so its value may be another state's.", "r2SCAN": 42.3, "PBEsol": 39.1, "r2SCAN+rVV10": 43.2}, {"member": "(2 1 0)", "r2SCAN": 29.5, "PBEsol": 27.5, "r2SCAN+rVV10": 30.5}, {"member": "(2 1 1)", "note": "Even in the plane's own cell, the clean faces are a reconstruction that the search found, and which may need heat to form. Relaxed as they were cut, their work without spin is 0.84 J/m², or 13%, higher.", "r2SCAN": 49.3, "PBEsol": 45.6, "r2SCAN+rVV10": 50.2}], "agreement": {"margin": 0.3, "all methods": {"on_each_member's_sign": {"agree": 6, "disagree": 0}, "on_each_pair's_order": {"agree": 15, "disagree": 0}}, "PBEsol against r2SCAN": {"on_each_member's_sign": {"agree": 6, "disagree": 0}, "on_each_pair's_order": {"agree": 15, "disagree": 0}, "mean_difference": -3.3, "mean_absolute_difference_as_percent_of_the_mean_size": 7.5, "mean_absolute_difference_in_changes_between_members_as_percent_of_their_mean_size": 8.9}, "r2SCAN+rVV10 against r2SCAN": {"on_each_member's_sign": {"agree": 6, "disagree": 0}, "on_each_pair's_order": {"agree": 15, "disagree": 0}, "mean_difference": 0.917, "mean_absolute_difference_as_percent_of_the_mean_size": 2.1, "mean_absolute_difference_in_changes_between_members_as_percent_of_their_mean_size": 0.7}}}, {"quantity": "Griffith's toughness at its least, in MPa√m", "methods_and_checks": ["The work of separation is the energy to part the crystal at a cut, per unit area, and so is the sum of the two new faces' energies. The rigid one moves the two sides apart with no atom relaxed, and the traction is its slope with the opening. r²SCAN relaxed a member in VASP 6.6.1 (a patched build), and any other functional is a single point on its structures, strained to its own lattice but for HSE06 and r²SCAN+rVV10. On the cases calculated so far, the main method missed its check against published measurements, most of them taken from abstracts or at second hand: Griffith's toughness was off by 31% (0.18 MPa√m) at the median of 37 measured planes of brittle crystals, and too low in 25, and the order was right in 92% of the pairs whose measurements differ by over 30%. The plane of lowest toughness was one that is seen to cleave most readily in 36 of 47 crystals."], "members": [{"member": "(1 1 1)", "note": "The narrow slab's relaxation reaches its held middle, whose bonds changed by up to 1.1% and whose forces reach 0.8 eV/Å. So a thicker slab may give a lower work. The narrow slab relaxed without the dipole correction, though its faces' levels differ by 1.9 eV. With it its ions would move a little, and those levels with them. The cut's two faces differ, and charge or a field can pass between them through so thin a slab. The work may then depend on its thickness. The rigid cut has no gap, as is usual for a polar cut, whose work may be much lower with a stepped cut in a larger cell than was searched.", "r2SCAN": 1.33}, {"member": "(1 0 0)", "r2SCAN": 0.85}, {"member": "(1 1 0)", "r2SCAN": 1.1}, {"member": "(3 1 1)", "note": "The narrow slab's relaxation reaches its held middle, whose bonds changed by up to 2.2% and whose forces reach 0.9 eV/Å. So a thicker slab may give a lower work. The narrow slab relaxed without the dipole correction, though its faces' levels differ by 1.7 eV. With it its ions would move a little, and those levels with them. The cut's two faces differ, and charge or a field can pass between them through so thin a slab. The work may then depend on its thickness. The rigid cut has no gap, as is usual for a polar cut, whose work may be much lower with a stepped cut in a larger cell than was searched. HSE06 ended with another total moment than r²SCAN's, so its value may be another state's.", "r2SCAN": 1.24}, {"member": "(2 1 0)", "r2SCAN": 1.03}, {"member": "(2 1 1)", "note": "Even in the plane's own cell, the clean faces are a reconstruction that the search found, and which may need heat to form. Relaxed as they were cut, their work without spin is 0.84 J/m², or 13%, higher.", "r2SCAN": 1.24}]}]}